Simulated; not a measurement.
{"material": "I4/mcm CsN₃(110) on Pn-3m SiC₂N₄(111)", "family": "junctions of semiconductors and insulators", "design": {"substrate": "SiC2N4", "film": "CsN3", "fit": 1}, "method": "One abrupt interface between two stoichiometric slabs in vacuum, at 0 K, with the film strained to the substrate. Indices are on the axes of each space group's standard setting. Each crystal was relaxed beforehand in r²SCAN+rVV10 in VASP. The learned potential PET-MAD ranked its faces and endings, and with D3 chose the arrangement, and but for magnetic metals and some other magnets set the film's thinning and inner displacements and each slab's far face, which DFT holds as they are. r²SCAN+rVV10 in our DFT code (PAW, 480 eV, dipole correction) relaxed up to 6 Å on each side of the interface, and the same atoms of each slab alone, for up to three pairs of endings. The values are those of the pair with the highest work of separation less the cost of its two cuts, which is the potential's less what the bare slabs gain in DFT. That pair's bare substrate is then looked up in a table, made once beforehand, of the slabs that this library's calculations relaxed for the same cut of that face. The lowest in the same cell and on the same k-mesh is taken, unless one on another mesh, or in a smaller cell that tiles this one, is clearly lower. Any with more paired anions is passed over. The table's slab is run as it stands, in this cell and on this k-mesh, and here it's 0.51 J/m² lower than the search's own. So the work of separation, the substrate's bare levels and the dipole are that slab's. The bare film is the search's own, and may not be its lowest. The film is then joined to that slab again, as it is wherever under 0.5 J/m² of work is left. On that build the new cell ends 0.28 J/m² above the first, so the first is reported, with none of its values from that build. The field that carries the joined cell's band edges to the interface is still fitted with the search's own slab. Band edges are those of the unstrained bulk crystals in HSE06, plus any spin–orbit shift, lined up by the atoms' potentials in each slab's middle, and followed to the interface along any field there. The spin–orbit shifts of CsN₃ are from r²SCAN in VASP.", "check_against_measurements": {"summary": "The valence offsets were compared with published measurements on 103 pairs, whatever face was measured, and the conduction offsets on 40, many of them derived from measured gaps. They were 0.91 and 0.93 eV off (root mean square). Half of the valence offsets were within 0.38 eV, but 19 missed by over 1 eV, and the worst by 3.9 eV. Sorted afterwards, those with a face that is said to be made neutral by a partly filled plane, or with a warning of a field, did no better than predicting no change, and those with a gap of over 6 eV were about 1.2 eV off. The work and the dipole are unchecked. About a fifth of the library was added after this comparison: most of its magnets, ordered alloys and semimetals, every crystal of over 24 atoms, and those with Pr, Nd or a noble gas.", "properties": {"valence offset": {"bar": "missed, with a mean error in a change of 0.92 eV, against a bar of 0.35 and 1.76 for predicting no change", "least_change_taken_as_resolved": "0.95 eV"}, "conduction offset": {"bar": "missed, with a mean error in a change of 0.70 eV, against a bar of 0.35 and 1.42 for predicting no change", "least_change_taken_as_resolved": "0.95 eV"}}}, "known_limit": "Our DFT code often warns that a k-mesh, which is shifted off Γ, lacks the crystal's symmetry. For 107 bulk crystals with that warning, the HSE06 gaps were within 0.1 eV of VASP's. Its effect on the slabs is untested.", "warnings": ["Nothing tests how far the two crystals would react in time, or whether this interface could be grown. Other faces, endings or oxygen contents can give very different values."], "caution": "Some of these results are doubtful; see the notes after them.", "substrate": {"formula": "SiC2N4", "space_group": "Pn-3m", "lattice_lengths_A": [6.639, 6.639, 6.639], "face": "(111)", "cells_in_the_ending": 1, "outer_planes_before_relaxing": "SiN, N₃ at 0.8 Å, C₄ at 1.2 Å, N₃ at 1.6 Å", "on_the_relaxed_bare_face": "each element's outermost atom lies at a depth of 0.0 Å for N, 0.4 Å for C and 0.8 Å for Si", "hse06_gap_eV": 5.56, "r2scan_rvv10_gap_without_spin_orbit_coupling_eV": 4.79, "spin_orbit_coupling_included": false, "bare_ionisation_energy_eV": null, "bare_electron_affinity_eV": null}, "film": {"formula": "CsN3", "space_group": "I4/mcm", "lattice_lengths_A": [6.496, 6.496, 7.977], "face": "(110)", "cells_in_the_ending": 1, "outer_planes_before_relaxing": "Cs, N at 1.1 Å, N₄ at 2.3 Å (the cut goes through a plane of Cs₂, and leaves it partly filled, with Cs)", "on_the_relaxed_bare_face": "each element's outermost atom lies at a depth of 0.0 Å for Cs and 0.5 Å for N", "note": "The lattice lengths are the unstrained crystal's, and the bare levels the strained film's.", "hse06_gap_eV": 5.4, "r2scan_rvv10_gap_without_spin_orbit_coupling_eV": 4.51, "spin_orbit_coupling_included": true, "bare_ionisation_energy_eV": 4.34, "bare_electron_affinity_eV": -1.06}, "fit": "4 cells of CsN₃(110) on 2 of SiC₂N₄(111), with [1-10] along [10-1], in 152.7 Å² and 268 atoms; the film is strained by +2.2% and +1.9% in the plane and −2.9% along its normal", "values": {"valence_offset_eV": 0.15, "conduction_offset_eV": -0.01, "work_of_separation_J_per_m2": 0.35, "shortest_distance_across_A": 1.74, "interface_dipole_eV": null, "alignment": "between types I and II, as the two conduction edges are nearly level"}, "standard_errors": {}, "definitions": {"valence_offset_eV": "The film's valence edge less the substrate's.", "conduction_offset_eV": "The film's conduction edge less the substrate's.", "work_of_separation_J_per_m2": "The energy to part the interface into two relaxed slabs, with the film still strained.", "shortest_distance_across_A": "The shortest distance between an atom of the substrate and one of the film.", "interface_dipole_eV": "How far joining raises the film's levels against the substrate's, from where a common vacuum level puts them."}, "search": ["the learned potential PET-MAD, with D3's dispersion, relaxed 32 placings, and has a work of separation of 0.82 J/m² for this one, against its own bare slabs", "SiC₂N₄ ends, before relaxing and in one cell of its face, in SiN, N₃ at 0.8 Å, C₄ at 1.2 Å, N₃ at 1.6 Å", "CsN₃ ends, before relaxing and in one cell of its face, in Cs, N at 1.1 Å, N₄ at 2.3 Å (the cut goes through a plane of Cs₂, and leaves it partly filled, with Cs)"], "other_endings": [], "bonding": "shortest distance across 1.74 Å (N–Si, the film's atom first); contacts within 1.17 times their covalent radii and 0.7 Å of both atoms' shortest: N–Si 1.3 per nm² at 1.74–1.75 Å, Cs–N 6.5 per nm² at 2.91–3.38 Å, Cs–C 2.0 per nm² at 3.07–3.32 Å", "structure": {"cell_A": [[9.39, 0.0, 0.0], [0.0, 16.263, 0.0], [0.0, 0.0, 50.4]], "symbols": "N Si N N N C C C C N N N Si N N Si N N N C C C C N N N Si N N Si N N N C C C C N N N Si N N Si N N N C C C C N N N Si N N Si N N N C C C C N N N Si N N Si N N N C C C C N N N Si N N Si N N N C C C C N N N Si N N Si N N N C C C C N N N Si N N Si N N N C C C C N N N Si N N Si N N N C C C C N N N Si N Cs N N N N N N Cs Cs N N N N N N Cs Cs N N N N N N Cs Cs N N N N N N Cs Cs N N N N N N Cs Cs N N N N N N Cs Cs N N N N N N Cs Cs N N N N N N Cs Cs N N N N N N Cs Cs N N N N N N Cs Cs N N N N N N Cs Cs N N N N N N Cs Cs N N N N N N Cs Cs N N N N N N Cs Cs N N N N N N Cs Cs N N N N N N Cs", "substrate_atoms": 140, "positions_from_the_learned_potential_A": [[8.86, 0.62, 7.31], [9.23, 5.29, 8.72], [1.47, 5.18, 8.69], [8.31, 3.93, 8.5], [8.51, 6.76, 8.72], [9.13, 0.3, 8.43], [2.37, 4.34, 8.79], [7.15, 3.52, 8.59], [4.11, 16.1, 8.83], [3.31, 3.6, 8.84], [6.02, 3.11, 8.63], [4.3, 0.99, 8.94], [4.57, 2.59, 9.4], [0.05, 16.21, 9.6], [4.73, 2.71, 11.04], [0.0, 16.26, 11.23], [6.06, 7.33, 11.87], [3.33, 7.34, 11.87], [0.01, 1.57, 11.9], [4.69, 2.71, 12.26], [7.04, 6.78, 12.26], [2.35, 6.78, 12.26], [0.0, 2.71, 12.26], [8.02, 6.21, 12.66], [1.37, 6.21, 12.66], [9.39, 3.84, 12.66], [0.0, 5.42, 13.21], [4.69, 2.71, 13.46], [0.0, 5.42, 14.89], [4.69, 2.71, 15.13], [6.06, 1.92, 15.69], [3.33, 1.92, 15.69], [4.69, 4.29, 15.69], [0.0, 5.42, 16.09], [7.04, 1.36, 16.09], [2.35, 1.36, 16.09], [4.69, 5.42, 16.09], [8.02, 0.79, 16.49], [1.37, 0.79, 16.49], [4.69, 6.55, 16.49], [0.0, 0.0, 17.05], [0.0, 5.42, 17.29], [0.0, 0.0, 18.72], [0.0, 5.42, 18.96], [1.37, 4.63, 19.52], [8.02, 4.63, 19.52], [0.0, 7.0, 19.52], [0.0, 0.0, 19.92], [2.35, 4.07, 19.92], [7.04, 4.07, 19.92], [4.69, -0.0, 19.92], [3.32, 3.5, 20.31], [6.08, 3.49, 20.33], [4.7, 1.12, 20.34], [4.69, 2.72, 20.93], [0.01, 0.06, 21.13], [4.56, 2.78, 22.6], [0.19, 15.82, 22.69], [5.43, 6.55, 23.27], [2.78, 6.95, 22.72], [9.33, 0.9, 23.72], [5.45, 2.68, 23.49], [6.49, 5.98, 23.13], [1.81, 6.37, 23.12], [9.27, 2.11, 23.75], [7.52, 5.37, 23.0], [0.84, 5.79, 23.54], [9.3, 3.31, 23.86], [8.85, 4.93, 23.94], [6.17, 2.61, 24.44], [4.16, 8.75, 7.31], [4.53, 13.42, 8.72], [6.17, 13.31, 8.69], [3.61, 12.06, 8.5], [3.82, 14.9, 8.72], [4.44, 8.43, 8.43], [7.07, 12.47, 8.79], [2.46, 11.65, 8.59], [8.81, 7.96, 8.83], [8.0, 11.73, 8.84], [1.32, 11.24, 8.63], [9.0, 9.12, 8.94], [9.27, 10.72, 9.4], [4.75, 8.08, 9.6], [0.03, 10.84, 11.04], [4.7, 8.13, 11.23], [1.37, 15.46, 11.87], [8.03, 15.47, 11.87], [4.7, 9.7, 11.9], [0.0, 10.84, 12.26], [2.35, 14.91, 12.26], [7.04, 14.91, 12.26], [4.69, 10.84, 12.26], [3.33, 14.34, 12.66], [6.06, 14.34, 12.66], [4.69, 11.98, 12.66], [4.69, 13.55, 13.21], [0.0, 10.84, 13.46], [4.69, 13.55, 14.89], [0.0, 10.84, 15.13], [1.37, 10.05, 15.69], [8.02, 10.05, 15.69], [0.0, 12.42, 15.69], [4.69, 13.55, 16.09], [2.35, 9.49, 16.09], [7.04, 9.49, 16.09], [0.0, 13.55, 16.09], [3.33, 8.92, 16.49], [6.06, 8.92, 16.49], [0.0, 14.69, 16.49], [4.69, 8.13, 17.05], [4.69, 13.55, 17.29], [4.69, 8.13, 18.72], [4.69, 13.55, 18.96], [6.06, 12.76, 19.52], [3.33, 12.76, 19.52], [4.69, 15.13, 19.52], [4.69, 8.13, 19.92], [7.04, 12.2, 19.92], [2.35, 12.2, 19.92], [0.0, 8.13, 19.92], [8.05, 11.66, 20.29], [1.39, 11.66, 20.4], [0.0, 9.28, 20.26], [0.0, 10.84, 20.91], [4.72, 8.17, 21.13], [9.39, 10.78, 22.6], [4.3, 7.67, 22.65], [1.73, 15.19, 23.0], [8.47, 14.6, 23.09], [4.27, 9.05, 23.66], [8.59, 10.02, 23.23], [2.79, 14.64, 23.1], [7.47, 13.94, 23.23], [4.38, 10.25, 23.63], [3.87, 14.12, 23.22], [6.5, 13.25, 23.39], [4.4, 11.46, 23.68], [4.93, 13.03, 23.92], [7.91, 9.34, 23.93], [1.31, 16.25, 43.09], [3.92, 14.66, 42.45], [4.14, 14.17, 41.4], [9.02, 13.87, 41.32], [0.79, 13.81, 41.21], [7.85, 13.94, 41.43], [4.37, 13.67, 40.36], [2.02, 11.77, 39.13], [2.09, 15.87, 39.13], [9.12, 13.85, 37.94], [9.11, 13.82, 36.76], [4.41, 13.82, 36.75], [5.36, 13.11, 36.76], [3.47, 14.55, 36.76], [9.13, 13.83, 35.58], [2.1, 15.89, 34.34], [2.09, 11.82, 34.73], [4.43, 13.85, 33.48], [4.42, 13.82, 32.3], [9.11, 13.82, 32.29], [0.66, 13.11, 32.3], [8.16, 14.55, 32.3], [4.43, 13.83, 31.12], [2.03, 11.78, 29.86], [1.98, 15.82, 29.72], [9.0, 13.78, 28.87], [9.03, 13.87, 27.69], [4.04, 13.43, 26.41], [4.98, 13.38, 25.65], [3.2, 13.5, 27.18], [9.05, 13.97, 26.53], [1.16, 11.36, 25.34], [6.0, 12.18, 43.09], [8.61, 10.6, 42.45], [8.83, 10.11, 41.4], [4.32, 9.81, 41.32], [5.49, 9.75, 41.21], [3.15, 9.88, 41.43], [9.06, 9.6, 40.36], [6.71, 7.7, 39.13], [6.78, 11.8, 39.13], [4.43, 9.78, 37.94], [4.42, 9.76, 36.76], [9.11, 9.76, 36.75], [0.66, 9.05, 36.76], [8.16, 10.48, 36.76], [4.43, 9.77, 35.58], [6.79, 11.82, 34.34], [6.78, 7.75, 34.73], [9.12, 9.78, 33.48], [9.11, 9.76, 32.3], [4.41, 9.76, 32.29], [5.36, 9.05, 32.3], [3.47, 10.48, 32.3], [9.13, 9.77, 31.12], [6.78, 7.74, 29.93], [6.75, 11.79, 30.04], [4.45, 9.75, 28.96], [4.21, 10.08, 27.85], [9.11, 9.72, 27.94], [0.87, 9.5, 27.93], [7.95, 9.94, 27.94], [3.99, 10.41, 26.75], [6.23, 8.2, 26.01], [1.31, 8.12, 43.09], [3.92, 6.53, 42.45], [4.14, 6.04, 41.4], [9.02, 5.74, 41.32], [0.79, 5.68, 41.21], [7.85, 5.81, 41.43], [4.37, 5.54, 40.36], [2.02, 3.64, 39.13], [2.09, 7.73, 39.13], [9.12, 5.72, 37.94], [9.11, 5.69, 36.76], [4.41, 5.69, 36.75], [5.36, 4.98, 36.76], [3.47, 6.42, 36.76], [9.13, 5.7, 35.58], [2.1, 7.76, 34.34], [2.09, 3.68, 34.73], [4.43, 5.72, 33.48], [4.42, 5.69, 32.3], [9.11, 5.69, 32.29], [0.66, 4.98, 32.3], [8.16, 6.42, 32.3], [4.43, 5.7, 31.12], [2.07, 3.7, 29.87], [2.26, 7.73, 29.96], [8.99, 4.9, 27.76], [8.73, 5.1, 26.67], [4.51, 5.64, 27.77], [5.68, 5.62, 27.86], [3.33, 5.67, 27.68], [8.37, 5.39, 25.56], [3.18, 3.12, 25.59], [6.0, 4.05, 43.09], [8.61, 2.47, 42.45], [8.83, 1.98, 41.4], [4.32, 1.67, 41.32], [5.49, 1.62, 41.21], [3.15, 1.75, 41.43], [9.06, 1.47, 40.36], [6.71, 15.83, 39.13], [6.78, 3.67, 39.13], [4.43, 1.65, 37.94], [4.42, 1.63, 36.76], [9.11, 1.63, 36.75], [0.66, 0.91, 36.76], [8.16, 2.35, 36.76], [4.43, 1.64, 35.58], [6.79, 3.69, 34.34], [6.78, 15.88, 34.73], [9.12, 1.65, 33.48], [9.11, 1.63, 32.3], [4.41, 1.63, 32.29], [5.36, 0.91, 32.3], [3.47, 2.35, 32.3], [9.13, 1.64, 31.12], [6.75, 15.86, 29.91], [6.78, 3.59, 29.92], [4.41, 1.9, 28.9], [4.38, 1.02, 28.12], [9.36, 1.63, 27.75], [1.13, 1.76, 27.63], [8.2, 1.51, 27.88], [4.34, 0.12, 27.37], [6.84, 16.23, 25.56]], "relaxed_positions_A": [[8.86, 0.62, 7.31], [9.23, 5.29, 8.72], [1.47, 5.18, 8.69], [8.31, 3.93, 8.5], [8.51, 6.76, 8.72], [9.13, 0.3, 8.43], [2.37, 4.34, 8.79], [7.15, 3.52, 8.59], [4.11, 16.1, 8.83], [3.31, 3.6, 8.84], [6.02, 3.11, 8.63], [4.3, 0.99, 8.94], [4.57, 2.59, 9.4], [0.05, 16.21, 9.6], [4.73, 2.71, 11.04], [0.0, 16.26, 11.23], [6.06, 7.33, 11.87], [3.33, 7.34, 11.87], [0.01, 1.57, 11.9], [4.69, 2.71, 12.26], [7.04, 6.78, 12.26], [2.35, 6.78, 12.26], [0.0, 2.71, 12.26], [8.02, 6.21, 12.66], [1.37, 6.21, 12.66], [9.39, 3.84, 12.66], [0.0, 5.42, 13.21], [4.69, 2.71, 13.46], [0.0, 5.42, 14.89], [4.69, 2.71, 15.13], [6.06, 1.92, 15.69], [3.33, 1.92, 15.69], [4.69, 4.29, 15.69], [0.0, 5.42, 16.09], [7.04, 1.36, 16.09], [2.35, 1.36, 16.09], [4.69, 5.42, 16.09], [8.02, 0.79, 16.49], [1.37, 0.79, 16.49], [4.69, 6.55, 16.49], [0.0, 0.0, 17.05], [0.0, 5.42, 17.29], [0.0, 0.0, 18.72], [0.0, 5.42, 18.96], [1.37, 4.63, 19.52], [8.02, 4.63, 19.52], [0.0, 7.0, 19.52], [0.0, 0.0, 19.92], [2.35, 4.07, 19.92], [7.04, 4.07, 19.92], [4.69, 0.0, 19.92], [3.32, 3.49, 20.33], [6.06, 3.49, 20.31], [4.7, 1.13, 20.33], [4.69, 2.72, 20.93], [-0.01, 0.07, 21.13], [4.63, 2.77, 22.6], [0.2, 15.85, 22.71], [5.49, 6.54, 23.26], [2.82, 6.94, 22.75], [9.31, 0.93, 23.72], [5.52, 2.6, 23.49], [6.54, 5.95, 23.19], [1.86, 6.36, 23.17], [9.3, 2.13, 23.86], [7.58, 5.33, 23.12], [0.89, 5.78, 23.58], [9.35, 3.31, 24.09], [8.91, 4.94, 24.07], [6.22, 2.48, 24.44], [4.16, 8.75, 7.31], [4.53, 13.42, 8.72], [6.17, 13.31, 8.69], [3.61, 12.06, 8.5], [3.82, 14.9, 8.72], [4.44, 8.43, 8.43], [7.07, 12.47, 8.79], [2.46, 11.65, 8.59], [8.81, 7.96, 8.83], [8.0, 11.73, 8.84], [1.32, 11.24, 8.63], [9.0, 9.12, 8.94], [9.27, 10.72, 9.4], [4.75, 8.08, 9.6], [0.03, 10.84, 11.04], [4.7, 8.13, 11.23], [1.37, 15.46, 11.87], [8.03, 15.47, 11.87], [4.7, 9.7, 11.9], [0.0, 10.84, 12.26], [2.35, 14.91, 12.26], [7.04, 14.91, 12.26], [4.69, 10.84, 12.26], [3.33, 14.34, 12.66], [6.06, 14.34, 12.66], [4.69, 11.98, 12.66], [4.69, 13.55, 13.21], [0.0, 10.84, 13.46], [4.69, 13.55, 14.89], [0.0, 10.84, 15.13], [1.37, 10.05, 15.69], [8.02, 10.05, 15.69], [0.0, 12.42, 15.69], [4.69, 13.55, 16.09], [2.35, 9.49, 16.09], [7.04, 9.49, 16.09], [0.0, 13.55, 16.09], [3.33, 8.92, 16.49], [6.06, 8.92, 16.49], [0.0, 14.69, 16.49], [4.69, 8.13, 17.05], [4.69, 13.55, 17.29], [4.69, 8.13, 18.72], [4.69, 13.55, 18.96], [6.06, 12.76, 19.52], [3.33, 12.76, 19.52], [4.69, 15.13, 19.52], [4.69, 8.13, 19.92], [7.04, 12.2, 19.92], [2.35, 12.2, 19.92], [0.0, 8.13, 19.92], [8.04, 11.64, 20.3], [1.38, 11.66, 20.37], [0.01, 9.28, 20.26], [-0.0, 10.84, 20.92], [4.73, 8.16, 21.13], [9.38, 10.8, 22.59], [4.35, 7.65, 22.67], [1.76, 15.28, 22.99], [8.49, 14.64, 23.12], [4.35, 9.02, 23.69], [8.65, 10.04, 23.3], [2.77, 14.64, 23.07], [7.48, 13.99, 23.2], [4.44, 10.23, 23.65], [3.82, 14.03, 23.15], [6.48, 13.31, 23.32], [4.46, 11.43, 23.67], [4.94, 13.02, 23.89], [8.05, 9.38, 24.09], [1.42, 16.18, 42.98], [4.03, 14.59, 42.34], [4.25, 14.1, 41.29], [9.13, 13.8, 41.21], [0.91, 13.74, 41.1], [7.96, 13.87, 41.32], [4.48, 13.59, 40.25], [2.13, 11.69, 39.02], [2.2, 15.79, 39.02], [9.24, 13.77, 37.83], [9.22, 13.75, 36.65], [4.53, 13.75, 36.64], [5.47, 13.04, 36.65], [3.58, 14.47, 36.65], [9.24, 13.76, 35.47], [2.21, 15.81, 34.23], [2.2, 11.74, 34.62], [4.54, 13.77, 33.37], [4.53, 13.75, 32.19], [9.22, 13.75, 32.18], [0.78, 13.04, 32.19], [8.27, 14.47, 32.19], [4.54, 13.76, 31.01], [2.14, 11.7, 29.76], [2.05, 15.78, 29.62], [9.12, 13.68, 28.88], [9.1, 13.77, 27.69], [4.04, 13.45, 26.35], [4.99, 13.41, 25.59], [3.21, 13.5, 27.12], [9.09, 13.87, 26.53], [1.15, 11.27, 25.38], [6.11, 12.11, 42.98], [8.73, 10.52, 42.34], [8.94, 10.03, 41.29], [4.43, 9.73, 41.21], [5.6, 9.68, 41.1], [3.26, 9.81, 41.32], [9.18, 9.53, 40.25], [6.83, 7.63, 39.02], [6.89, 11.73, 39.02], [4.54, 9.71, 37.83], [4.53, 9.68, 36.65], [9.22, 9.69, 36.64], [0.78, 8.97, 36.65], [8.27, 10.41, 36.65], [4.54, 9.69, 35.47], [6.9, 11.75, 34.23], [6.9, 7.68, 34.62], [9.24, 9.71, 33.37], [9.22, 9.68, 32.19], [4.53, 9.69, 32.18], [5.47, 8.97, 32.19], [3.58, 10.41, 32.19], [9.24, 9.69, 31.01], [6.93, 7.69, 29.86], [6.89, 11.69, 30.14], [4.63, 9.65, 28.89], [4.29, 10.08, 27.84], [9.16, 9.68, 27.91], [0.9, 9.35, 27.9], [8.03, 10.02, 27.9], [3.96, 10.5, 26.79], [6.25, 8.24, 26.07], [1.42, 8.04, 42.98], [4.03, 6.46, 42.34], [4.25, 5.97, 41.29], [9.13, 5.67, 41.21], [0.91, 5.61, 41.1], [7.96, 5.74, 41.32], [4.48, 5.46, 40.25], [2.13, 3.56, 39.02], [2.2, 7.66, 39.02], [9.24, 5.64, 37.83], [9.22, 5.62, 36.65], [4.53, 5.62, 36.64], [5.47, 4.91, 36.65], [3.58, 6.34, 36.65], [9.24, 5.63, 35.47], [2.21, 7.68, 34.23], [2.2, 3.61, 34.62], [4.54, 5.64, 33.37], [4.53, 5.62, 32.19], [9.22, 5.62, 32.18], [0.78, 4.91, 32.19], [8.27, 6.34, 32.19], [4.54, 5.63, 31.01], [2.19, 3.64, 29.8], [2.42, 7.7, 29.94], [9.13, 4.98, 27.86], [8.85, 5.17, 26.77], [4.67, 5.6, 27.74], [5.84, 5.57, 27.81], [3.49, 5.63, 27.67], [8.47, 5.46, 25.67], [3.34, 3.06, 25.67], [6.11, 3.98, 42.98], [8.73, 2.39, 42.34], [8.94, 1.9, 41.29], [4.43, 1.6, 41.21], [5.6, 1.54, 41.1], [3.26, 1.67, 41.32], [9.18, 1.4, 40.25], [6.83, 15.76, 39.02], [6.89, 3.6, 39.02], [4.54, 1.58, 37.83], [4.53, 1.55, 36.65], [9.22, 1.55, 36.64], [0.78, 0.84, 36.65], [8.27, 2.28, 36.65], [4.54, 1.56, 35.47], [6.9, 3.62, 34.23], [6.9, 15.81, 34.62], [9.24, 1.58, 33.37], [9.22, 1.55, 32.19], [4.53, 1.55, 32.18], [5.47, 0.84, 32.19], [3.58, 2.28, 32.19], [9.24, 1.56, 31.01], [6.85, 15.78, 29.83], [6.86, 3.54, 29.96], [4.54, 1.91, 28.78], [4.49, 0.96, 28.07], [9.39, 1.66, 27.7], [1.16, 1.74, 27.5], [8.24, 1.56, 27.89], [4.43, 0.01, 27.39], [6.97, 16.16, 25.66]], "largest_force_eV_per_A": 0.217}, "notes_on_the_results": {"warnings": ["Alone, the slab of SiC₂N₄ has states deep in its gap, as a face that isn't fully reconstructed does. Its bare levels, the dipole and the work may therefore be far from a real surface's, and so may the line-up where the crystals hardly bond.", "In the slab of CsN₃, the elements' potentials have shifted from the bulk's by amounts that differ by 0.25 eV, and their mean places its edges.", "CsN₃'s bare levels, and so the dipole, are those of its partly filled plane, and may be far from a real surface's. So may the line-up, where the crystals hardly bond.", "The joined cell has rearranged, moving an atom of N in SiC₂N₄ by 2.2 Å and an atom of N in CsN₃ by 2.2 Å, and another search could end elsewhere.", "Alone, the slab of SiC₂N₄ has rearranged, moving an atom of N by 3.1 Å. Its bare levels are that slab's, and the work is measured against it.", "In the joined cell, through much of the slab of CsN₃, some distances between neighbours have changed by about 0.3 Å beyond any strain, so it may no longer have the structure that is named.", "The comparison with measurements had each search's own bare slabs and joined cell, so it doesn't test a work that is found this way."], "why_null": "Values of bare_ionisation_energy_eV, bare_electron_affinity_eV and interface_dipole_eV that aren't known to be sound are left out."}, "run_times": ["structure search with the learned potential PET-MAD and D3 (268 atoms): 1,269 s on 16 vCPUs (AMD EPYC).", "r²SCAN+rVV10 potentials and edges of a bulk crystal in our DFT code, 2 runs (8 to 14 atoms): 5 to 6 s each on 16 vCPUs (AMD EPYC).", "HSE06 band edges of a bulk crystal in our DFT code, 2 runs (8 to 14 atoms): 7 s each on 16 vCPUs (AMD EPYC).", "r²SCAN+rVV10 relaxation of a slab in our DFT code, 3 runs (128 to 268 atoms): 192 to 2,201 s each on 16 vCPUs (Intel Xeon).", "r²SCAN+rVV10 single point of a slab in our DFT code, 3 runs (128 to 268 atoms): 67 to 258 s each on 16 vCPUs (Intel Xeon).", "r²SCAN+rVV10 single point of the table's slab in our DFT code (140 atoms): 98 s on 16 vCPUs (Intel Xeon).", "r²SCAN+rVV10 single point of a slab in our DFT code, 2 runs (268 atoms): 175 to 223 s each on 16 vCPUs (Intel Xeon).", "r²SCAN+rVV10 single point of a slab in our DFT code, 2 runs (128 to 140 atoms): 67 to 113 s each on 8 vCPUs (Intel Xeon).", "potentials and band edges of a bulk crystal in our DFT code, in r²SCAN+rVV10, 2 runs (8 to 14 atoms): 5 s each on 16 vCPUs (AMD EPYC, Intel Xeon).", "search of a film's placings with the learned potential PET-MAD and D3 (268 atoms): 79 s on 16 vCPUs (AMD EPYC).", "r²SCAN+rVV10 relaxation of a slab in our DFT code (268 atoms): 834 s on 32 vCPUs (Intel Xeon).", "HSE06 band edges of SiC₂N₄, at listed points and over the zone, in our DFT code (14 atoms): 13 s on 16 vCPUs (AMD EPYC).", "HSE06 band edges of CsN₃, at listed points and over the zone, in our DFT code (8 atoms): 9 s on 16 vCPUs (AMD EPYC)."]}